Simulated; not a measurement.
{"material": "amorphous Ta₄₅Si₄₁Mg₁₄ oxynitride with 33% N", "family": "silicate, aluminate and oxynitride glasses", "design": {"Al": 0, "Mg": 14, "Sr": 0, "La": 0, "Y": 0, "Sc": 0, "Ta": 45, "Ti": 0, "nitrogen": 33}, "nominal_atomic_percent": {"Ta": 16.13, "Si": 14.7, "Mg": 5.02, "O": 42.98, "N": 21.17}, "method": "One small cell of this glass, which a learned potential quenched from the melt. r²SCAN in the DFT code relaxed the atoms without spin, in a cell whose volume the potential had set, and HSE06 was run on the result. A gap lies between a cell's highest filled and lowest empty levels at Γ, so tail and defect states count. The formation energy is from the elements' crystals and O₂ and N₂ molecules, with no correction. The quench is many orders of magnitude faster than any real melt's, and the glass has no hydrogen or pores, so a deposited film may be denser or lighter. This composition may crystallise, unmix or lose nitrogen when it is really melted.", "check_against_measurements": "None of these values has been checked against measurements.", "atoms_in_the_cell": {"Mg": 4, "N": 17, "O": 35, "Si": 12, "Ta": 13}, "shows_crystalline_order": false, "formation_energy_ev_per_atom": -2.245, "r2scan_gap_ev": 2.463, "hse06_gap_ev": 3.325, "relaxation": {"converged": true, "steps": 7, "energy_change_ev": -0.291, "largest_force_left_ev_per_angstrom": 0.041}, "structure_from_the_learned_potential": {"cubic_cell_side_angstrom": 10.361, "positions_angstrom": {"Mg": [[1.103, 2.024, 9.805], [3.871, 6.783, 4.326], [2.03, 6.877, 1.275], [9.853, 7.862, 6.415]], "N": [[9.839, 9.59, 7.55], [6.984, 2.483, 9.346], [3.67, 9.517, 8.38], [0.098, 5.346, 3.064], [6.699, 1.415, 3.955], [6.188, 4.084, 5.578], [8.989, 3.493, 4.62], [0.564, 8.077, 4.716], [7.531, 0.417, 0.978], [5.755, 5.031, 10.063], [9.111, 0.395, 3.916], [9.842, 3.326, 9.715], [9.945, 1.885, 6.537], [1.736, 10.353, 5.916], [4.565, 0.42, 5.513], [8.064, 8.245, 3.061], [1.033, 4.582, 7.621]], "O": [[7.964, 5.324, 2.831], [6.819, 0.002, 8.572], [1.995, 3.333, 2.551], [10.185, 0.883, 0.59], [8.642, 4.727, 7.117], [4.789, 1.679, 7.969], [7.006, 3.543, 1.212], [8.664, 6.649, 5.286], [5.525, 9.108, 0.067], [8.597, 5.826, 0.048], [3.306, 6.028, 5.942], [3.914, 4.735, 8.244], [9.253, 3.035, 2.054], [6.97, 1.684, 6.56], [2.322, 1.132, 0.82], [5.77, 9.136, 3.477], [4.493, 3.02, 3.464], [3.52, 2.855, 6.055], [4.015, 0.531, 2.811], [1.408, 10.145, 3.072], [2.699, 5.874, 3.008], [8.207, 8.646, 9.755], [5.979, 6.803, 4.632], [6.067, 6.217, 7.589], [0.468, 8.906, 10.006], [6.002, 6.87, 1.973], [1.624, 1.191, 8.107], [1.185, 5.708, 10.348], [1.374, 4.251, 5.026], [3.253, 8.758, 4.233], [9.824, 7.084, 8.314], [4.201, 7.08, 9.432], [4.544, 2.73, 0.588], [2.873, 8.72, 0.645], [0.5, 8.009, 2.021]], "Si": [[9.166, 4.239, 3.124], [4.988, 5.834, 8.782], [5.92, 3.349, 10.317], [4.419, 9.95, 4.075], [4.051, 8.679, 9.78], [6.404, 1.492, 8.103], [6.53, 7.618, 3.334], [1.637, 4.696, 3.418], [9.648, 8.635, 8.94], [6.997, 9.719, 10.057], [0.499, 0.477, 7.035], [1.639, 9.375, 4.522]], "Ta": [[9.792, 7.257, 3.437], [1.177, 9.872, 1.171], [7.103, 5.624, 6.084], [7.104, 5.546, 1.067], [10.104, 3.785, 6.287], [7.572, 10.307, 2.907], [3.483, 2.192, 2.06], [8.39, 1.676, 5.109], [5.316, 2.427, 5.097], [8.643, 2.231, 0.441], [10.217, 5.226, 9.244], [3.395, 0.5, 7.184], [2.801, 4.491, 6.729]]}}, "structure_relaxed_by_dft": {"cubic_cell_side_angstrom": 10.361, "positions_angstrom": {"Mg": [[1.08, 2.006, 9.783], [3.86, 6.817, 4.339], [1.977, 6.869, 1.274], [9.859, 7.794, 6.426]], "N": [[9.844, 9.582, 7.541], [7.002, 2.466, 9.382], [3.675, 9.54, 8.388], [0.102, 5.353, 3.042], [6.676, 1.398, 3.984], [6.236, 4.057, 5.575], [9.016, 3.493, 4.59], [0.547, 8.09, 4.702], [7.552, 0.419, 1.009], [5.768, 5.016, 10.064], [9.1, 0.454, 3.867], [9.826, 3.304, 9.696], [9.929, 1.92, 6.536], [1.716, 0.017, 5.894], [4.541, 0.442, 5.515], [8.053, 8.273, 3.136], [1.001, 4.612, 7.607]], "O": [[7.942, 5.295, 2.804], [6.858, 10.358, 8.601], [2.046, 3.379, 2.524], [10.178, 0.855, 0.571], [8.599, 4.663, 7.142], [4.83, 1.696, 7.974], [7.022, 3.563, 1.22], [8.694, 6.563, 5.274], [5.549, 9.091, 0.075], [8.612, 5.846, 0.063], [3.282, 6.063, 5.947], [3.896, 4.741, 8.261], [9.293, 3.04, 2.029], [6.994, 1.663, 6.591], [2.323, 1.121, 0.784], [5.728, 9.135, 3.491], [4.482, 2.961, 3.493], [3.537, 2.905, 6.09], [4.001, 0.506, 2.782], [1.396, 10.128, 3.037], [2.694, 5.911, 3.018], [8.237, 8.643, 9.789], [5.971, 6.795, 4.643], [6.079, 6.194, 7.597], [0.518, 8.92, 9.96], [6.013, 6.9, 1.985], [1.606, 1.179, 8.103], [1.164, 5.667, 10.324], [1.428, 4.252, 5.016], [3.228, 8.773, 4.243], [9.802, 7.068, 8.329], [4.215, 7.092, 9.411], [4.56, 2.719, 0.617], [2.89, 8.705, 0.652], [0.435, 8.017, 1.98]], "Si": [[9.168, 4.247, 3.09], [4.987, 5.82, 8.788], [5.937, 3.343, 10.333], [4.393, 9.963, 4.086], [4.073, 8.687, 9.786], [6.438, 1.477, 8.125], [6.518, 7.634, 3.364], [1.644, 4.72, 3.42], [9.654, 8.632, 8.93], [7.03, 9.715, 10.084], [0.491, 0.481, 7.017], [1.617, 9.399, 4.52]], "Ta": [[9.788, 7.261, 3.443], [1.17, 9.863, 1.132], [7.111, 5.589, 6.1], [7.113, 5.587, 1.062], [10.09, 3.788, 6.264], [7.564, 10.297, 2.921], [3.473, 2.174, 2.053], [8.367, 1.693, 5.073], [5.296, 2.398, 5.125], [8.652, 2.242, 0.437], [10.208, 5.203, 9.204], [3.399, 0.547, 7.22], [2.785, 4.53, 6.731]]}}, "run_times": ["a learned potential's quench at 7 K/ps in LAMMPS, 4 melts to a run, 4 runs (402 atoms): 2,648 to 3,746 s each on 4 vCPUs (AMD EPYC, Intel Xeon).", "a learned potential's quench of 6 small cells in LAMMPS (81 atoms): 254 s on 4 vCPUs (AMD EPYC).", "r²SCAN relaxation, 6 runs (78 to 81 atoms): 44 to 176 s each on 16 vCPUs (AMD EPYC, Intel Xeon).", "r²SCAN single point, 6 runs (78 to 81 atoms): 6 to 12 s each on 16 vCPUs (AMD EPYC, Intel Xeon).", "HSE06 single point, 6 runs (78 to 81 atoms): 12 to 34 s each on 16 vCPUs (AMD EPYC, Intel Xeon)."]}